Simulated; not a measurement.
{"formula": "SrCa2MoN4", "space_group": "Pbca", "property": "band gap", "method": {"name": "HSE06, without phonons or spin–orbit coupling, but for the values that name the coupling", "program": "dft", "known_error": "In our tests on 150 semiconductors to which it gave 1 to 4 eV, HSE06 missed the measured gap by 0.3 eV on average, and was up to about 1 eV too narrow in ionic ones."}, "notes": ["HSE06's band edges were sought on its k-mesh, at points where the ground state's bands lie at or near their edges, and where its own levels pointed to a narrower gap. So a place that symmetry doesn't fix is usually taken from those bands, and is only rough.", "Coordinates of k are in the reciprocal axes of the conventional cell."], "values": {"band_gap_eV": 3.45, "gap_type": "direct", "valence_top_at": "near k = (0, 0.22, 0)", "conduction_bottom_at": "near k = (0, 0.22, 0)", "least_direct_gap_eV": 3.45, "band_gap_with_spin_orbit_eV": 3.44}, "structure": {"cell": {"a": 9.259, "b": 11.297, "c": 10.113}, "sites": [["Sr", "8c", 0.1895, 0.1181, 0.2223], ["Ca", "8c", 0.0279, 0.102, 0.6224], ["Ca", "8c", 0.1312, 0.6386, 0.5324], ["Mo", "8c", 0.1918, 0.1118, 0.8985], ["N", "8c", 0.0541, 0.0041, 0.8392], ["N", "8c", 0.1065, 0.2309, 0.9984], ["N", "8c", 0.1826, 0.527, 0.0066], ["N", "8c", 0.2062, 0.6733, 0.757]], "relaxed_in": "r²SCAN", "starting_structure": "a guess, made by putting other elements into another crystal's structure, and relaxing or resizing it with learned potentials"}, "ground_state": {"method": "r²SCAN", "program": "dft", "energy_above_hull_meV_per_atom": 0, "band_gap_eV": 2.77, "magnetic_order": "none"}, "notes_on_the_results": {"notes": ["The valence bands are as high at Γ, to within 0.01 eV.", "The gap with spin–orbit coupling is HSE06's, less the 0.01 eV that the coupling takes from the gap in r²SCAN on this structure."]}, "run_times": {"this_property": ["HSE06 single point with band energies (64 atoms, 4 k-points, bands at 6 k-points): 58 s on 32 vCPUs (Intel Xeon).", "r²SCAN+SOC single point with band energies (64 atoms, 12 k-points, with a search for the band edges over many further k-points): 1.7 min on 16 vCPUs (AMD EPYC).", "Together these used 58 vCPU-minutes.", "Of these, the runs added for a study of the band edges with spin–orbit coupling (methods run: r²SCAN+SOC) used 27 vCPU-minutes.", "A calculation may also rest on runs that weren't added for it."]}}